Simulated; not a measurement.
{"series": "Selective deposition: ZnEt₂ [diethylzinc] on a layer of BuSH [butanethiol] on each surface", "what_changes": "the surface", "about": "These values are gathered from the members' own records, and the series may have further members that aren't given here. A pair of members is compared in the methods that have both. The methods disagree on it if two put it in opposite orders, each by more than any stated margin, and it's otherwise too close to tell if one is within that margin. Signs are counted likewise. A percentage is null where the mean size is within the margin. Agreement between methods doesn't show that they're right.", "quantities": [{"quantity": "the whole precursor's adsorption energy on the full layer, in eV", "methods_and_checks": ["Plane-wave PAW DFT on slabs in the DFT code. Learned potentials proposed the structures, r²SCAN+rVV10 converged them, and any other method is a single point on those. Energies have no zero-point terms. Each member has the fastest of its searched reactions, by transition-state theory at 250 °C and 10 Pa, so the sort can change along the series. A product can fall back until its by-product leaves, or until a further step uses it up, which is assumed to take a second. An H atom that splits off an arriving molecule on a metal is assumed not to return. The layer is one packing in a small periodic cell, on an ideal slab, and a missing molecule repeats in every cell. A real layer has a range of gaps, and boundaries and dirt, and can spread aside to make room. A co-reactant can also change it, as by hydrolysing a silane's remaining ligands. So these numbers don't say whether a real film grows. No barrier in a layer has been checked against a measurement. Forty cases on layers were searched again, from another seed and with twice the effort. In r²SCAN+rVV10, 76 bound states moved by 0.06 eV on average (5% of the binding), and three were lower by 0.2 to 0.9 eV. 126 reactions' tops moved by 0.15 eV (13% of their mean distance from the gas's level): 12 were lower by 0.2 to 1.3 eV, and 14 higher by 0.2 to 1.0. So the fastest rate at 250 °C moved over a hundredfold on 17 of 75 faces. Both searches share their potentials and their rules for sites, and can miss the same path. These are calculated steps on ideal slabs, and no forecast of whether or where a film grows, even where the methods agree. A rule that we built on such steps called 22 of 50 published cases of selective deposition rightly (44%), where always saying “no selectivity” gets 25."], "members": [{"member": "amorphous HfO₂ with 6.7 OH per nm²", "r²SCAN+rVV10": -0.67, "rev-vdW-DF2": -0.44, "optB88-vdW": -0.69, "HSE06-D3(BJ)": -0.68, "ωB97M-V": -0.78}, {"member": "bare Mo(110)", "r²SCAN+rVV10": -0.44, "rev-vdW-DF2": -0.35, "optB88-vdW": -0.53}, {"member": "bare TiN(100)", "r²SCAN+rVV10": -0.42, "rev-vdW-DF2": -0.32, "optB88-vdW": -0.48}], "agreement": {"margin": 0.1, "all methods": {"on_each_member's_sign": {"agree": 3, "disagree": 0}, "on_each_pair's_order": {"agree": 1, "disagree": 0, "too_close_to_tell": 2}}, "rev-vdW-DF2 against r²SCAN+rVV10": {"on_each_member's_sign": {"agree": 3, "disagree": 0}, "on_each_pair's_order": {"agree": 1, "disagree": 0, "too_close_to_tell": 2}, "mean_difference": 0.14, "mean_absolute_difference_as_percent_of_the_mean_size": 27.5, "mean_absolute_difference_in_changes_between_members_as_percent_of_their_mean_size": 56.0}, "optB88-vdW against r²SCAN+rVV10": {"on_each_member's_sign": {"agree": 3, "disagree": 0}, "on_each_pair's_order": {"agree": 2, "disagree": 0, "too_close_to_tell": 1}, "mean_difference": -0.0567, "mean_absolute_difference_as_percent_of_the_mean_size": 11.1, "mean_absolute_difference_in_changes_between_members_as_percent_of_their_mean_size": 28.0}}}, {"quantity": "the energy of the fastest reaction's top on the full layer, from the reactants, in eV"}, {"quantity": "the whole precursor's adsorption energy on the layer with one molecule missing, in eV", "methods_and_checks": ["Plane-wave PAW DFT on slabs in the DFT code. Learned potentials proposed the structures, r²SCAN+rVV10 converged them, and any other method is a single point on those. Energies have no zero-point terms. Each member has the fastest of its searched reactions, by transition-state theory at 250 °C and 10 Pa, so the sort can change along the series. A product can fall back until its by-product leaves, or until a further step uses it up, which is assumed to take a second. An H atom that splits off an arriving molecule on a metal is assumed not to return. The layer is one packing in a small periodic cell, on an ideal slab, and a missing molecule repeats in every cell. A real layer has a range of gaps, and boundaries and dirt, and can spread aside to make room. A co-reactant can also change it, as by hydrolysing a silane's remaining ligands. So these numbers don't say whether a real film grows. No barrier in a layer has been checked against a measurement. Forty cases on layers were searched again, from another seed and with twice the effort. In r²SCAN+rVV10, 76 bound states moved by 0.06 eV on average (5% of the binding), and three were lower by 0.2 to 0.9 eV. 126 reactions' tops moved by 0.15 eV (13% of their mean distance from the gas's level): 12 were lower by 0.2 to 1.3 eV, and 14 higher by 0.2 to 1.0. So the fastest rate at 250 °C moved over a hundredfold on 17 of 75 faces. Both searches share their potentials and their rules for sites, and can miss the same path. These are calculated steps on ideal slabs, and no forecast of whether or where a film grows, even where the methods agree. A rule that we built on such steps called 22 of 50 published cases of selective deposition rightly (44%), where always saying “no selectivity” gets 25."], "members": [{"member": "amorphous HfO₂ with 6.7 OH per nm²", "r²SCAN+rVV10": -0.77, "rev-vdW-DF2": -0.55, "optB88-vdW": -0.79, "HSE06-D3(BJ)": -0.78, "ωB97M-V": -0.81}, {"member": "bare Mo(110)", "r²SCAN+rVV10": -0.37, "rev-vdW-DF2": -0.35, "optB88-vdW": -0.55}, {"member": "bare TiN(100)", "r²SCAN+rVV10": -0.51, "rev-vdW-DF2": -0.43, "optB88-vdW": -0.64}], "agreement": {"margin": 0.1, "all methods": {"on_each_member's_sign": {"agree": 3, "disagree": 0}, "on_each_pair's_order": {"agree": 2, "disagree": 0, "too_close_to_tell": 1}}, "rev-vdW-DF2 against r²SCAN+rVV10": {"on_each_member's_sign": {"agree": 3, "disagree": 0}, "on_each_pair's_order": {"agree": 2, "disagree": 0, "too_close_to_tell": 1}, "mean_difference": 0.107, "mean_absolute_difference_as_percent_of_the_mean_size": 19.4, "mean_absolute_difference_in_changes_between_members_as_percent_of_their_mean_size": 50.0}, "optB88-vdW against r²SCAN+rVV10": {"on_each_member's_sign": {"agree": 3, "disagree": 0}, "on_each_pair's_order": {"agree": 2, "disagree": 0, "too_close_to_tell": 1}, "mean_difference": -0.11, "mean_absolute_difference_as_percent_of_the_mean_size": 20.0, "mean_absolute_difference_in_changes_between_members_as_percent_of_their_mean_size": 40.0}}}, {"quantity": "the energy of the fastest reaction's top on the layer with one molecule missing, from the reactants, in eV"}]}